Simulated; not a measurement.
{"material": "I4/mcm W₂B(101) on I-42m Cu₂HgSiTe₄(110)", "family": "metals on semiconductors and insulators", "design": {"substrate": "Cu2HgSiTe4", "film": "W2B", "fit": 1}, "method": "One abrupt interface between two stoichiometric slabs in vacuum, at 0 K, with the film strained to the substrate. Each crystal was relaxed beforehand in r²SCAN+rVV10 in VASP. The learned potential PET-MAD ranked its faces and endings, and with D3 chose the arrangement, and but for a ferromagnet set the film's thinning and inner displacements and each slab's far face, which DFT holds as they are. r²SCAN+rVV10 in our DFT code (PAW, 480 eV, dipole correction) relaxed up to 6 Å on each side of the interface, and the same atoms of each slab alone, for up to three pairs of endings. The values are those of the pair with the highest work of separation less what its two cuts cost in the potential. Band edges are those of the unstrained bulk crystals in HSE06, plus any spin–orbit shift from r²SCAN in VASP, lined up by the atoms' potentials in each slab's middle, and followed to the interface along any field there.", "check_against_measurements": {"summary": "The barriers were compared with published measurements on 249 pairs, whatever face was measured and with a pair's two barriers related by its measured gap, and were 0.45 eV off for electrons and 0.53 for holes (root mean square), with the largest misses on wide gaps. Their differences between two substrates under one metal beat predicting none, though for electrons only narrowly without the gaps of over 5 eV, but those between two metals on one substrate didn't: they were 0.44 eV off against 0.38, though 70% of those measured at 0.2 eV or more had the right sign. The works were compared with those of 62 pairs, mostly from liquid drops on ceramics or glass and then raised by 28% (the median by which the solid metals' calculated surface energies exceed their liquids' measured surface tensions), and were 0.76 J/m² too high on average, most of all on nitrides, SiC and diamond, and their differences were worse than predicting none (1.04 against 0.54 J/m²). The dipole is unchecked. Where two metals' barriers were calculated to differ by 0.65 eV or more, the measured difference was typically a third of that, so a ranking of metals is the calculation's, and may not hold in real contacts. The 25 electron barriers that were calculated at 0.6 eV or less, with 1.5 eV or more for holes, were 0.5 eV too low on average. About a fifth of the library was added after this comparison: most of its magnets, ordered alloys and semimetals, every crystal of over 24 atoms, and those with Pr, Nd or a noble gas. Eleven electron barriers with those metals, seven of them Cr's, were then 0.77 eV off, or 0.43 without Cr on BN, which was 2.2 eV too low. Three more were stopped unfinished.", "properties": {"electron barrier": {"bar": "missed, with an error in a change of substrate of 0.63 eV, against a bar of 0.40 and 1.31 for predicting no change", "least_change_taken_as_resolved": "0.65 eV"}, "hole barrier": {"bar": "missed, with an error in a change of substrate of 0.80 eV, against a bar of 0.40 and 1.71 for predicting no change", "least_change_taken_as_resolved": "0.8 eV"}}, "failed": {"a barrier's change between two metals on one substrate": "an error of 0.44 eV, against a bar of 0.40 and 0.38 for predicting no change", "work of separation": "an error in a change of 1.04 J/m², against a bar of 0.45 and 0.54 for predicting no change"}}, "warnings": ["Spin–orbit coupling may close or invert Cu₂HgSiTe₄'s gap, which these edges don't allow for, so they may be out by a few tenths of an eV.", "Nothing tests whether the two crystals would react, or whether this interface could be grown. Other faces, endings or oxygen contents can give very different values."], "caution": "Some of these results are doubtful; see the notes after them.", "substrate": {"formula": "Cu2HgSiTe4", "space_group": "I-42m", "lattice_lengths_A": [6.121, 6.121, 11.793], "face": "(110)", "cells_in_the_ending": 1, "outer_planes_before_relaxing": "CuTe, HgSiTe₂ at 2.2 Å", "hse06_gap_eV": 0.69, "spin_orbit_coupling_included": true, "bare_ionisation_energy_eV": 5.22, "bare_electron_affinity_eV": 4.53}, "film": {"formula": "W2B", "space_group": "I4/mcm", "lattice_lengths_A": [5.542, 5.542, 4.753], "face": "(101)", "cells_in_the_ending": 1, "outer_planes_before_relaxing": "WB, W at 0.6 Å, WB at 1.9 Å, W at 2.4 Å", "bare_work_function_eV": 4.39}, "fit": "5 cells of W₂B(101) on 2 of Cu₂HgSiTe₄(110), with [10-1] along [1-11], in 102.1 Å² and 201 atoms; the film is strained by +3.1% and −2.1% in the plane and −0.1% along its normal", "values": {"electron_barrier_eV": 0.27, "hole_barrier_eV": 0.42, "work_of_separation_J_per_m2": 2.65, "shortest_distance_across_A": 2.01, "interface_dipole_eV": -0.41}, "standard_errors": {}, "definitions": {"electron_barrier_eV": "The substrate's conduction edge less the Fermi level.", "hole_barrier_eV": "The Fermi level less the substrate's valence edge.", "work_of_separation_J_per_m2": "The energy to part the interface into two relaxed slabs, with the film still strained.", "shortest_distance_across_A": "The shortest distance between an atom of the substrate and one of the film.", "interface_dipole_eV": "How far joining raises the film's levels against the substrate's, from where a common vacuum level puts them."}, "search": ["the learned potential PET-MAD, with D3's dispersion, relaxed 32 placings, and has a work of separation of 2.65 J/m² for this one", "Cu₂HgSiTe₄ ends, before relaxing and in one cell of its face, in CuTe, HgSiTe₂ at 2.2 Å", "W₂B ends, before relaxing and in one cell of its face, in WB, W at 0.6 Å, WB at 1.9 Å, W at 2.4 Å"], "other_endings": [], "bonding": "shortest distance across 2.01 Å (B–Cu, the film's atom first); contacts within 1.17 times their covalent radii and 0.7 Å of both atoms' shortest: B–Cu 2.0 per nm² at 2.01–2.10 Å, B–Si 1.0 per nm² at 2.24 Å, W–Si 6.9 per nm² at 2.48–2.63 Å, W–Cu 3.9 per nm² at 2.56–2.78 Å, W–Te 12.7 per nm² at 2.72–3.12 Å, W–Hg 2.0 per nm² at 2.86–3.22 Å", "structure": {"cell_A": [[7.315, 0.0, 0.0], [2.93, 13.957, 0.0], [0.0, 0.0, 51.2]], "symbols": "Cu Te Hg Si Te Te Te Cu Cu Te Hg Si Te Te Te Cu Cu Te Hg Si Te Te Te Cu Cu Te Hg Si Te Te Te Cu Cu Te Hg Si Te Te Te Cu Cu Te Hg Si Te Te Te Cu Cu Te Hg Si Te Te Te Cu Cu Te Hg Si Te Te Te Cu Cu Te Hg Si Te Te Te Cu Cu Te Hg Si Te Te Te Cu Cu Te Hg Si Te Te Te Cu Cu Te Hg Si Te Te Te Cu W B W W B W W B W W B W W B W W B W W B W W B W W B W W B W W B W W B W W B W W B W W B W W B W W B W W B W W B W W B W W B W W B W W B W W B W W B W W B W W B W W B W W B W W B W W B W W B W W B W W B W W B W", "substrate_atoms": 96, "positions_from_the_learned_potential_A": [[4.27, 0.5, 7.54], [6.48, 0.96, 6.69], [3.09, 3.5, 9.47], [7.29, 0.02, 8.81], [2.43, 0.74, 9.11], [5.5, 4.48, 8.65], [6.08, 0.94, 10.89], [6.08, 3.53, 10.98], [6.67, 13.93, 11.17], [1.23, 4.42, 11.33], [0.0, 0.0, 13.28], [2.56, 3.49, 13.28], [5.02, 4.14, 13.28], [2.68, 0.95, 13.28], [1.27, 4.43, 15.26], [3.66, 0.0, 15.44], [6.22, 3.49, 15.44], [6.03, 0.95, 15.62], [2.56, 3.49, 17.61], [0.0, 0.0, 17.61], [2.46, 0.65, 17.61], [5.24, 4.43, 17.61], [6.03, 0.95, 19.59], [6.22, 3.49, 19.77], [1.47, 6.98, 19.77], [1.27, 4.43, 19.95], [0.0, 0.0, 21.93], [2.56, 3.49, 21.93], [5.02, 4.14, 21.93], [2.68, 0.95, 21.93], [1.27, 4.43, 23.92], [3.66, 0.0, 24.1], [6.22, 3.49, 24.1], [6.03, 0.95, 24.28], [2.56, 3.49, 26.26], [0.0, 0.0, 26.26], [2.46, 0.65, 26.26], [5.24, 4.43, 26.26], [6.12, 0.94, 28.32], [6.16, 3.55, 28.51], [6.83, 13.73, 28.14], [1.35, 4.02, 28.8], [2.72, 12.33, 29.59], [2.19, 4.46, 31.42], [4.85, 4.27, 30.7], [6.84, 13.87, 31.41], [7.19, 1.74, 32.01], [3.52, 2.44, 31.88], [2.08, 7.48, 7.54], [4.29, 7.94, 6.69], [8.22, 10.48, 9.47], [5.09, 7.0, 8.81], [7.55, 7.72, 9.11], [3.3, 11.46, 8.65], [3.89, 7.92, 10.89], [3.89, 10.51, 10.98], [1.55, 6.95, 11.17], [6.35, 11.4, 11.33], [5.12, 6.98, 13.28], [7.68, 10.47, 13.28], [2.83, 11.12, 13.28], [7.8, 7.92, 13.28], [6.4, 11.41, 15.26], [8.78, 6.98, 15.44], [4.03, 10.47, 15.44], [3.83, 7.92, 15.62], [7.68, 10.47, 17.61], [5.12, 6.98, 17.61], [7.58, 7.63, 17.61], [3.04, 11.41, 17.61], [3.83, 7.92, 19.59], [4.03, 10.47, 19.77], [6.59, 13.96, 19.77], [6.4, 11.41, 19.95], [5.12, 6.98, 21.93], [7.68, 10.47, 21.93], [2.83, 11.12, 21.93], [7.8, 7.92, 21.93], [6.4, 11.41, 23.92], [8.78, 6.98, 24.1], [4.03, 10.47, 24.1], [3.83, 7.92, 24.28], [7.68, 10.47, 26.26], [5.12, 6.98, 26.26], [7.58, 7.63, 26.26], [3.04, 11.41, 26.26], [3.81, 7.87, 28.35], [4.09, 10.43, 28.36], [1.69, 6.42, 28.0], [6.45, 11.31, 28.49], [4.17, 7.31, 31.17], [6.83, 7.35, 32.62], [8.33, 10.29, 31.18], [8.14, 6.81, 30.57], [4.96, 11.01, 31.43], [3.0, 9.93, 32.55], [2.75, 9.27, 44.51], [8.48, 10.99, 44.42], [3.29, 11.99, 44.1], [8.34, 12.87, 42.98], [6.98, 10.98, 42.55], [9.2, 10.06, 42.3], [3.2, 11.96, 41.07], [5.42, 11.02, 40.81], [7.55, 11.97, 40.5], [9.09, 10.09, 39.29], [3.9, 11.02, 39.0], [9.62, 12.87, 38.71], [7.46, 11.97, 37.49], [2.4, 11.03, 37.26], [4.49, 11.98, 36.91], [9.49, 12.87, 35.73], [8.04, 11.04, 35.32], [3.01, 10.13, 35.16], [4.33, 12.02, 33.89], [6.63, 11.04, 33.81], [8.64, 12.07, 33.34], [6.26, 12.06, 44.51], [4.68, 13.78, 44.42], [3.87, 0.82, 44.1], [1.61, 1.71, 42.98], [3.18, 13.77, 42.55], [5.39, 12.85, 42.3], [3.78, 0.79, 41.07], [8.93, 13.81, 40.81], [0.82, 0.8, 40.5], [5.29, 12.88, 39.29], [7.41, 13.82, 39.0], [2.89, 1.7, 38.71], [0.72, 0.81, 37.48], [5.91, 13.82, 37.24], [5.08, 0.83, 36.88], [2.78, 1.69, 35.71], [4.26, 13.82, 35.39], [6.54, 12.89, 35.1], [5.02, 0.83, 33.82], [10.2, 13.76, 33.79], [2.09, 0.74, 33.4], [3.04, 3.68, 44.51], [1.46, 5.41, 44.42], [3.58, 6.41, 44.1], [8.63, 7.29, 42.98], [7.27, 5.4, 42.55], [2.17, 4.48, 42.3], [3.49, 6.38, 41.07], [5.71, 5.43, 40.81], [7.84, 6.38, 40.5], [2.07, 4.51, 39.29], [4.19, 5.44, 39.0], [2.6, 7.29, 38.71], [7.77, 6.36, 37.49], [2.72, 5.44, 37.25], [4.79, 6.41, 36.89], [2.47, 7.27, 35.71], [8.39, 5.44, 35.24], [3.34, 4.55, 35.09], [4.72, 6.4, 33.85], [7.03, 5.46, 33.71], [1.85, 6.37, 33.22], [6.84, 0.89, 44.51], [5.26, 2.62, 44.42], [7.38, 3.61, 44.1], [5.12, 4.5, 42.98], [3.76, 2.61, 42.55], [5.97, 1.69, 42.3], [7.3, 3.59, 41.07], [2.2, 2.64, 40.81], [4.33, 3.59, 40.5], [5.87, 1.71, 39.29], [0.68, 2.65, 39.0], [6.4, 4.5, 38.71], [4.25, 3.59, 37.47], [6.51, 2.65, 37.22], [1.28, 3.62, 36.87], [6.32, 4.5, 35.7], [4.87, 2.66, 35.33], [7.17, 1.75, 35.07], [1.24, 3.64, 33.68], [3.55, 2.68, 33.87], [5.6, 3.64, 33.35], [6.55, 6.48, 44.51], [4.97, 8.2, 44.42], [7.09, 9.2, 44.1], [4.83, 10.08, 42.98], [3.47, 8.19, 42.55], [5.68, 7.27, 42.3], [7.01, 9.17, 41.07], [1.91, 8.22, 40.81], [4.04, 9.18, 40.5], [5.58, 7.3, 39.29], [7.7, 8.23, 39.0], [6.11, 10.08, 38.71], [3.95, 9.17, 37.49], [6.22, 8.23, 37.26], [8.3, 9.2, 36.9], [5.98, 10.06, 35.74], [4.53, 8.23, 35.34], [6.89, 7.3, 35.2], [8.12, 9.28, 33.84], [3.2, 8.24, 33.84], [5.3, 9.16, 33.4]], "relaxed_positions_A": [[4.27, 0.5, 7.54], [6.48, 0.96, 6.69], [3.09, 3.5, 9.47], [7.29, 0.02, 8.81], [2.43, 0.74, 9.11], [5.5, 4.48, 8.65], [6.08, 0.94, 10.89], [6.08, 3.53, 10.98], [6.67, 13.93, 11.17], [1.23, 4.42, 11.33], [0.0, 0.0, 13.28], [2.56, 3.49, 13.28], [5.02, 4.14, 13.28], [2.68, 0.95, 13.28], [1.27, 4.43, 15.26], [3.66, 0.0, 15.44], [6.22, 3.49, 15.44], [6.03, 0.95, 15.62], [2.56, 3.49, 17.61], [0.0, 0.0, 17.61], [2.46, 0.65, 17.61], [5.24, 4.43, 17.61], [6.03, 0.95, 19.59], [6.22, 3.49, 19.77], [1.47, 6.98, 19.77], [1.27, 4.43, 19.95], [0.0, 0.0, 21.93], [2.56, 3.49, 21.93], [5.02, 4.14, 21.93], [2.68, 0.95, 21.93], [1.27, 4.43, 23.92], [3.66, 0.0, 24.1], [6.22, 3.49, 24.1], [6.03, 0.95, 24.28], [2.56, 3.49, 26.26], [0.0, 0.0, 26.26], [2.46, 0.65, 26.26], [5.24, 4.43, 26.26], [6.13, 0.92, 28.33], [6.26, 3.56, 28.49], [6.84, 13.71, 28.11], [1.42, 4.03, 28.91], [2.84, 12.37, 29.46], [2.2, 4.59, 31.51], [5.0, 4.24, 30.69], [6.63, 14.17, 31.31], [7.11, 1.76, 32.03], [3.42, 2.65, 31.91], [2.08, 7.48, 7.54], [4.29, 7.94, 6.69], [8.22, 10.48, 9.47], [5.09, 7.0, 8.81], [7.55, 7.72, 9.11], [3.3, 11.46, 8.65], [3.89, 7.92, 10.89], [3.89, 10.51, 10.98], [1.55, 6.95, 11.17], [6.35, 11.4, 11.33], [5.12, 6.98, 13.28], [7.68, 10.47, 13.28], [2.83, 11.12, 13.28], [7.8, 7.92, 13.28], [6.4, 11.41, 15.26], [8.78, 6.98, 15.44], [4.03, 10.47, 15.44], [3.83, 7.92, 15.62], [7.68, 10.47, 17.61], [5.12, 6.98, 17.61], [7.58, 7.63, 17.61], [3.04, 11.41, 17.61], [3.83, 7.92, 19.59], [4.03, 10.47, 19.77], [6.59, 13.96, 19.77], [6.4, 11.41, 19.95], [5.12, 6.98, 21.93], [7.68, 10.47, 21.93], [2.83, 11.12, 21.93], [7.8, 7.92, 21.93], [6.4, 11.41, 23.92], [8.78, 6.98, 24.1], [4.03, 10.47, 24.1], [3.83, 7.92, 24.28], [7.68, 10.47, 26.26], [5.12, 6.98, 26.26], [7.58, 7.63, 26.26], [3.04, 11.41, 26.26], [3.77, 7.83, 28.34], [4.17, 10.35, 28.24], [1.6, 6.42, 28.06], [6.47, 11.3, 28.51], [4.14, 7.14, 31.17], [6.75, 7.42, 32.63], [8.44, 10.64, 31.14], [8.05, 7.05, 30.57], [4.91, 11.02, 31.44], [2.98, 9.93, 32.59], [2.74, 9.29, 44.56], [8.47, 11.02, 44.47], [3.27, 12.01, 44.15], [8.33, 12.9, 43.03], [6.97, 11.01, 42.6], [9.18, 10.09, 42.35], [3.19, 11.99, 41.12], [5.4, 11.04, 40.86], [7.54, 11.99, 40.55], [9.08, 10.11, 39.34], [3.89, 11.05, 39.05], [9.61, 12.9, 38.76], [7.43, 12.02, 37.53], [2.37, 11.08, 37.31], [4.46, 12.03, 36.94], [9.47, 12.91, 35.8], [8.0, 11.06, 35.42], [2.98, 10.18, 35.21], [4.35, 12.02, 33.92], [6.71, 11.05, 33.94], [8.71, 12.03, 33.47], [6.25, 12.08, 44.56], [4.67, 13.81, 44.47], [3.85, 0.85, 44.15], [1.6, 1.73, 43.03], [3.17, 13.8, 42.6], [5.38, 12.88, 42.35], [3.77, 0.82, 41.12], [8.92, 13.83, 40.86], [0.8, 0.83, 40.55], [5.28, 12.91, 39.34], [7.4, 13.84, 39.05], [2.88, 1.73, 38.76], [0.7, 0.87, 37.51], [5.89, 13.86, 37.29], [5.04, 0.88, 36.92], [2.74, 1.72, 35.76], [4.2, 13.86, 35.39], [6.52, 12.94, 35.14], [4.96, 0.82, 33.78], [10.23, 13.79, 33.79], [2.05, 0.85, 33.42], [3.03, 3.71, 44.56], [1.45, 5.44, 44.47], [3.56, 6.43, 44.15], [8.62, 7.32, 43.03], [7.26, 5.42, 42.6], [2.16, 4.5, 42.35], [3.48, 6.4, 41.12], [5.7, 5.46, 40.86], [7.83, 6.41, 40.55], [2.06, 4.53, 39.34], [4.18, 5.47, 39.05], [2.58, 7.31, 38.76], [7.76, 6.42, 37.52], [2.69, 5.48, 37.3], [4.76, 6.45, 36.93], [2.45, 7.27, 35.75], [8.33, 5.48, 35.22], [3.32, 4.59, 35.12], [4.71, 6.43, 33.89], [7.0, 5.49, 33.75], [1.75, 6.44, 33.22], [6.83, 0.92, 44.56], [5.25, 2.64, 44.47], [7.37, 3.64, 44.15], [5.11, 4.52, 43.03], [3.75, 2.63, 42.6], [5.96, 1.71, 42.35], [7.28, 3.61, 41.12], [2.18, 2.67, 40.86], [4.32, 3.62, 40.55], [5.86, 1.74, 39.34], [0.66, 2.68, 39.05], [6.39, 4.52, 38.76], [4.23, 3.65, 37.5], [6.48, 2.7, 37.28], [1.25, 3.68, 36.89], [6.28, 4.52, 35.74], [4.82, 2.68, 35.33], [7.1, 1.79, 35.15], [1.22, 3.6, 33.73], [3.55, 2.7, 33.91], [5.6, 3.67, 33.39], [6.54, 6.5, 44.56], [4.96, 8.23, 44.47], [7.08, 9.22, 44.15], [4.82, 10.11, 43.03], [3.46, 8.22, 42.6], [5.67, 7.3, 42.35], [6.99, 9.19, 41.12], [1.89, 8.25, 40.86], [4.03, 9.2, 40.55], [5.57, 7.32, 39.34], [7.69, 8.26, 39.05], [6.1, 10.1, 38.76], [3.92, 9.22, 37.53], [6.2, 8.26, 37.32], [8.28, 9.24, 36.94], [5.95, 10.07, 35.82], [4.47, 8.27, 35.38], [6.82, 7.35, 35.24], [8.13, 9.26, 33.91], [3.16, 8.27, 33.86], [5.28, 9.24, 33.46]], "largest_force_eV_per_A": 0.053}, "notes_on_the_results": {"known_limit": "An outer plane is only partly filled on Cu₂HgSiTe₄(110) (which keeps CuTe of a plane of Cu₂Te₂). Such a face's bare levels may be far from a real surface's, and so may the line-up where the crystals hardly bond. The crystals have begun to react or mix, which the values include, where atoms have lost at least half of their shortest bonds to their own crystal and are bonded to the other: 2 Te of Cu₂HgSiTe₄ (from Cu to W), 1 Si of Cu₂HgSiTe₄ (from Te to B) and 1 Te of Cu₂HgSiTe₄ (from Si to W). Against measurements of liquid metals on crystals with a gap, this method's works of separation did worse than predicting no change. They are those of ideal, clean faces, and can be many times the measured ones, above all on diamond, SiC and nitrides. Our DFT code often warns that a k-mesh, which is shifted off Γ, lacks the crystal's symmetry. For 107 bulk crystals with that warning, the HSE06 gaps were within 0.1 eV of VASP's. Its effect on the slabs is untested.", "warnings": ["The interface has rearranged, moving an atom of Si in Cu₂HgSiTe₄ by 3.8 Å. The work includes that, and another search could end elsewhere."]}, "run_times": ["structure search with the learned potential PET-MAD and D3 (201 atoms): 495 s on 16 vCPUs (Intel Xeon).", "r²SCAN+rVV10 potentials and edges of a bulk crystal in our DFT code (8 atoms): 10 s on 16 vCPUs (AMD EPYC).", "HSE06 band edges of a bulk crystal in our DFT code (8 atoms): 24 s on 16 vCPUs (AMD EPYC).", "r²SCAN+rVV10 relaxation of a slab in our DFT code, 3 runs (96 to 201 atoms): 139 to 1,924 s each on 16 vCPUs (AMD EPYC, Intel Xeon).", "r²SCAN+rVV10 single point of a slab in our DFT code (201 atoms): 246 s on 60 vCPUs (AMD EPYC).", "r²SCAN+rVV10 single point of a slab in our DFT code, 2 runs (96 to 105 atoms): 89 to 126 s each on 16 vCPUs (AMD EPYC)."]}